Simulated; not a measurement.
{"formula": "La4VOSe6", "space_group": "P6_3mc", "property": "phonon spectrum", "method": {"name": "harmonic phonons by finite displacements in r²SCAN", "program": "The DFT code for the forces and phonopy 4.13 for the interpolation, with our own scripts for the force constants and sums", "known_error": "In our tests of r²SCAN on magnetic insulators, mostly with a U, the highest optical frequency at Γ, without any longitudinal shift, was typically 1% from the measured one and at worst 35% (17 crystals), and the entropy, which lacks the spins' part, up to 22% too low (4)."}, "notes": ["The force constants are from frozen waves at 6 distinct wavevectors, on a superlattice that is at least 14 Å across.", "Its magnetic state has less symmetry than its space group, as has any distortion that comes with it, which can split modes, and where it makes two kinds of one named point, the softer is listed.", "The LO–TO splitting is from Born charges and ε∞ found by perturbation theory with PBEsol+U, on the crystal as relaxed in PBEsol+U, with a U of 2.4 eV on V, so the longitudinal modes and the highest frequency are less sure than the rest.", "The optical frequencies at Γ are without the shift of the longitudinal modes.", "The sums over the modes are given whether or not the crystal survives to each temperature, and leave out anharmonicity, thermal expansion and the spins' part.", "An instability between the calculated wavevectors could be missed, as could a weak one to a uniform strain.", "The Debye temperature is that of a Debye spectrum with the same mean frequency, and can lie far from the usual one, which rests on the sound waves.", "The dispersion's lines are in the reciprocal axes of the conventional cell, and run from Γ up to the wave that doubles the primitive cell. A point with * is interpolated, which is least sure for the lowest branches, and can make a real mode imaginary. At ζ = 0 the longitudinal modes have their shift for that direction. The moments make some equivalent directions unlike. Each line is only one of those, and its indices don't say which.", "The remaining notes are on the crystal's structure and ground state.", "r²SCAN can choose the wrong magnetic order, or give one to a crystal that really has none."], "caution": "The crystal's structure or ground state is in some doubt; see the notes after the results.", "structure": {"cell": {"a": 9.794, "c": 7.067}, "sites": [["La", "2b", "1/3", "2/3", 0], ["La", "6c", 0.1992, 0.8008, 0.4525], ["V", "2a", 0, 0, 0.3021], ["O", "2b", "1/3", "2/3", 0.335], ["Se", "6c", 0.1207, 0.8793, 0.0565], ["Se", "6c", 0.4704, 0.5296, 0.739]], "relaxed_in": "r²SCAN", "starting_structure": "a guess, made by putting other elements into another crystal's structure, and relaxing or resizing it with learned potentials"}, "values": {"has_imaginary_modes": false, "highest_frequency_cm-1": 366, "optical_frequencies_at_gamma_cm-1": [24, 25, 55, 55, 61, 64, 70, 76, 76, 83, 83, 86, 88, 88, 94, 94, 104, 104, 109, 112, 113, 113, 117, 117, 120, 125, 125, 128, 129, 129, 132, 133, 133, 137, 138, 138, 141, 141, 144, 144, 146, 147, 158, 158, 159, 159, 160, 163, 167, 167, 170, 174, 174, 177, 177, 188, 193, 193, 195, 207, 208, 209, 215, 333, 334, 336, 337, 341, 342], "highest_longitudinal_frequency_at_gamma_cm-1": 366, "frequencies_at_zone_boundary_cm-1": {"M": [20, 35, 36, 41, 44, 48, 52, 67, 67, 74, 76, 79, 82, 82, 88, 89, 90, 93, 99, 102, 107, 107, 108, 112, 114, 118, 118, 122, 124, 125, 127, 127, 127, 129, 130, 133, 136, 137, 140, 141, 141, 141, 141, 151, 154, 154, 155, 156, 161, 165, 166, 167, 169, 174, 174, 175, 175, 176, 188, 193, 201, 207, 207, 208, 209, 217, 333, 334, 335, 342, 345, 363], "L": [27, 27, 32, 32, 61, 61, 67, 67, 72, 72, 80, 80, 88, 88, 89, 89, 95, 95, 99, 99, 104, 104, 107, 107, 114, 114, 117, 117, 120, 120, 128, 128, 128, 128, 134, 134, 137, 137, 138, 138, 146, 146, 148, 148, 150, 150, 152, 152, 158, 158, 164, 164, 165, 165, 168, 168, 176, 176, 200, 200, 201, 201, 207, 207, 214, 214, 334, 334, 338, 338, 359, 359], "A": [31, 31, 31, 31, 58, 58, 58, 58, 63, 63, 85, 85, 86, 86, 86, 86, 97, 97, 97, 97, 102, 102, 110, 110, 110, 110, 113, 113, 114, 114, 127, 127, 127, 127, 137, 137, 142, 142, 142, 142, 148, 148, 148, 148, 152, 152, 152, 152, 164, 164, 166, 166, 169, 169, 175, 175, 175, 175, 194, 194, 201, 201, 201, 201, 219, 219, 336, 336, 338, 338, 356, 356]}, "dispersion_cm-1": {"(ζ, 0, 0)": {"ζ = 0": [0, 0, 0, 24, 25, 55, 58, 61, 64, 70, 76, 76, 83, 83, 86, 88, 88, 94, 95, 104, 104, 109, 112, 113, 113, 117, 119, 120, 125, 125, 128, 129, 132, 133, 133, 134, 137, 138, 140, 141, 144, 144, 146, 147, 153, 158, 159, 159, 160, 163, 167, 167, 167, 170, 174, 174, 177, 188, 190, 193, 193, 195, 207, 208, 214, 215, 333, 335, 337, 341, 342, 360], "ζ = 1/4*": [17, 22, 27, 31, 40, 50, 58, 62, 64, 67, 76, 80, 80, 82, 90, 90, 91, 92, 96, 103, 108, 109, 111, 112, 114, 116, 118, 118, 126, 127, 128, 129, 129, 130, 131, 134, 135, 138, 139, 140, 143, 143, 144, 150, 153, 153, 157, 159, 163, 165, 166, 166, 168, 170, 174, 175, 176, 181, 189, 193, 197, 201, 207, 209, 213, 215, 333, 334, 336, 341, 344, 361], "ζ = 1/2": [20, 35, 36, 41, 44, 48, 52, 67, 67, 74, 76, 79, 82, 82, 88, 89, 90, 93, 99, 102, 107, 107, 108, 112, 114, 118, 118, 122, 124, 125, 127, 127, 127, 129, 130, 133, 136, 137, 140, 141, 141, 141, 141, 151, 154, 154, 155, 156, 161, 165, 166, 167, 169, 174, 174, 175, 175, 176, 188, 193, 201, 207, 207, 208, 209, 217, 333, 334, 335, 342, 345, 363]}, "(ζ, ζ, 0)": {"ζ = 0": [0, 0, 0, 24, 25, 55, 58, 61, 64, 70, 76, 76, 83, 83, 86, 88, 88, 94, 95, 104, 104, 109, 112, 113, 113, 117, 119, 120, 125, 125, 128, 129, 132, 133, 133, 134, 137, 138, 140, 141, 144, 144, 146, 147, 153, 158, 159, 159, 160, 163, 167, 167, 167, 170, 174, 174, 177, 188, 190, 193, 193, 195, 207, 208, 214, 215, 333, 335, 337, 341, 342, 361], "ζ = 1/3*": [26, 37, 37, 41, 50, 50, 59, 59, 60, 69, 78, 78, 82, 87, 87, 93, 95, 95, 96, 101, 101, 109, 109, 115, 115, 118, 118, 118, 124, 124, 124, 128, 128, 129, 132, 133, 133, 135, 135, 140, 140, 146, 146, 149, 151, 156, 156, 158, 158, 161, 165, 167, 169, 174, 174, 174, 176, 176, 190, 190, 205, 205, 205, 207, 214, 214, 332, 335, 335, 345, 345, 359], "ζ = 1/2": [20, 35, 36, 41, 44, 48, 52, 67, 67, 74, 76, 79, 82, 82, 88, 89, 90, 93, 99, 102, 107, 107, 108, 112, 114, 118, 118, 122, 124, 125, 127, 127, 127, 129, 130, 133, 136, 137, 140, 141, 141, 141, 141, 151, 154, 154, 155, 156, 161, 165, 166, 167, 169, 174, 174, 175, 175, 176, 188, 193, 201, 207, 207, 208, 209, 217, 333, 334, 335, 342, 345, 363]}, "(0, 0, ζ)": {"ζ = 0": [0, 0, 0, 24, 25, 55, 55, 61, 64, 70, 76, 76, 83, 83, 88, 88, 89, 94, 94, 104, 104, 109, 112, 113, 113, 117, 117, 120, 125, 125, 129, 129, 131, 133, 133, 137, 138, 138, 141, 141, 144, 144, 144, 147, 158, 158, 159, 159, 160, 162, 163, 167, 170, 171, 174, 174, 177, 177, 188, 193, 193, 196, 208, 209, 215, 218, 333, 334, 336, 341, 342, 366], "ζ = 1/4*": [26, 26, 26, 26, 51, 51, 52, 62, 64, 71, 71, 74, 84, 84, 85, 85, 94, 94, 95, 105, 105, 109, 112, 112, 112, 117, 117, 118, 118, 122, 122, 126, 130, 130, 137, 137, 137, 137, 142, 142, 145, 145, 147, 147, 156, 156, 156, 157, 161, 161, 163, 166, 170, 172, 174, 174, 176, 176, 190, 195, 195, 196, 206, 206, 217, 219, 335, 336, 339, 341, 342, 364], "ζ = 1/2": [31, 31, 31, 31, 58, 58, 58, 58, 63, 63, 85, 85, 86, 86, 86, 86, 97, 97, 97, 97, 102, 102, 110, 110, 110, 110, 113, 113, 114, 114, 127, 127, 127, 127, 137, 137, 142, 142, 142, 142, 148, 148, 148, 148, 152, 152, 152, 152, 164, 164, 166, 166, 169, 169, 175, 175, 175, 175, 194, 194, 201, 201, 201, 201, 219, 219, 336, 336, 338, 338, 356, 356]}}, "density_of_states": {"bin_width_cm-1": 20, "percent_of_modes": [0, 5, 3, 7, 11, 13, 14, 14, 13, 3, 8, 0, 0, 0, 0, 0, 4, 3, 1]}, "mean_frequency_cm-1": 145, "mean_frequency_by_element_cm-1": {"La": 107, "V": 179, "O": 331, "Se": 133}, "debye_temperature_of_the_mean_frequency_K": 278, "widest_gap_cm-1": 113, "branch_groups": [{"branches": 66, "range_cm-1": [0, 219], "kinetic_energy_percent": {"Se": 54, "La": 36}}, {"branches": 6, "range_cm-1": [332, 366], "kinetic_energy_percent": {"O": 94}}], "zero_point_energy_meV_per_atom": 26.9, "vibrational_free_energy_meV_per_atom": {"50 K": 26, "100 K": 21, "200 K": -2, "298 K": -37, "600 K": -185, "1000 K": -441}, "vibrational_entropy_J_per_K_mol_atoms": {"50 K": 5.3, "100 K": 14.7, "200 K": 28.8, "298 K": 38.0, "600 K": 55.0, "1000 K": 67.6}, "isochoric_heat_capacity_J_per_K_mol_atoms": {"50 K": 9.3, "100 K": 17.6, "200 K": 22.5, "298 K": 23.7, "600 K": 24.6, "1000 K": 24.8}, "isochoric_specific_heat_at_298_K_J_per_g_K": 0.26, "mean_on_site_force_constant_N_per_m": {"La": 116, "V": 102, "O": 106, "Se": 90}, "rms_displacement_along_one_axis_at_298_K_Å": {"La": 0.113, "V": 0.09, "O": 0.092, "Se": 0.103}, "rms_displacement_along_one_axis_at_0_K_Å": {"La": 0.039, "V": 0.046, "O": 0.059, "Se": 0.044}, "rms_displacement_by_axis_at_298_K_Å": {"La": {"c": 0.095, "perpendicular to c": 0.121}, "V": {"c": 0.088, "perpendicular to c": 0.091}, "O": {"c": 0.093, "perpendicular to c": 0.092}, "Se": {"c": 0.099, "perpendicular to c": 0.105}}}, "ground_state": {"method": "r²SCAN", "program": "dft", "energy_above_hull_meV_per_atom": 0, "magnetic_order": "antiferromagnetic"}, "notes_on_the_results": {"notes": ["The zone's boundary is listed only where a wave doubles the cell. The softest mode there has 66% of its kinetic energy on La and 34% on Se, and moves the atoms mostly perpendicular to c. La moves furthest.", "The forces are those of its calculated antiferromagnetic order at 0 K.", "The remaining notes are on the crystal's structure and ground state.", "Without a U, the gap in r²SCAN of a compound with moments on an open d shell can be several times too narrow."]}, "run_times": {"this_property": ["r²SCAN single point, 178 runs (spin-polarised): from 63 s (48 atoms, 32 k-points) to 7.6 min (96 atoms, 16 k-points) on 16 vCPUs, summing to 11 h.", "PBEsol+U single point (48 atoms, 8 k-points, spin-polarised): 52 s on 4 vCPUs (AMD EPYC).", "PBEsol+U single point (48 atoms, 40 k-points, spin-polarised): 64 s on 16 vCPUs (AMD EPYC).", "PBEsol+U relaxation (48 atoms, 8 k-points, spin-polarised, 6 steps): 57 s on 16 vCPUs (AMD EPYC).", "PBEsol+U single point with band energies, 2 runs (48 atoms, 40 k-points, spin-polarised): 2.0 min (bands at 15 k-points) and 2.6 min (bands at 29 k-points) on 16 vCPUs (AMD EPYC).", "PBEsol+U DFPT permittivity and Born charges with their ground state (48 atoms, 18 k-points, further k-points of its own for the field's response, spin-polarised): 5.8 min on 16 vCPUs (AMD EPYC).", "phonopy, phonon spectrum and thermal properties from given force constants (24 atoms): 4 s on 4 vCPUs (AMD EPYC).", "phonopy, phonon density of states from given force constants (24 atoms): 2 s on 4 vCPUs (AMD EPYC).", "phonopy, phonon dispersion from given force constants (24 atoms): 2 s on 4 vCPUs (AMD EPYC).", "Together these used 181 vCPU-hours."]}}